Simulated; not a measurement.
{"formula": "La2PdAg", "space_group": "P2_1/m", "property": "plasma frequency and Fermi velocity", "method": {"name": "r²SCAN", "program": "The DFT code and BoltzTraP2 26.3.1", "known_error": "In our tests on 28 metals, its plasma frequencies missed the measured ones by 13% in the median and were mostly too high, most of all in the magnets Fe and FeSn, at 1.7 and 2.6 times the measured."}, "notes": ["BoltzTraP2 interpolated the bands from 15129 irreducible k-points. The sums over the Fermi surface are at 300 K, without spin–orbit coupling. The plasma frequency is Drude's, unscreened. All electrons are taken to have one mean free path λ, which isn't calculated. Correlations that make electrons heavier are left out."], "caution": "The crystal's structure or ground state is in some doubt; see the notes after the results.", "structure": {"cell": {"a": 5.952, "b": 4.788, "c": 8.131, "beta": 109.5}, "sites": [["La", "2e", 0.2242, 0.25, 0.1668], ["La", "2e", 0.2348, 0.25, 0.7008], ["Pd", "2e", 0.6772, 0.25, 0.0428], ["Ag", "2e", 0.6553, 0.25, 0.539]], "relaxed_in": "r²SCAN", "starting_structure": "a guess, made by putting other elements into another crystal's structure, and relaxing or resizing it with learned potentials"}, "values": {"plasma_frequency_eV": 3.57, "rms_fermi_velocity_1e5_m_per_s": 3.81, "resistivity_times_mean_free_path_1e-16_ohm_m2": 15.8, "lowest_plasma_frequency_eV": 3.08, "highest_plasma_frequency_eV": 3.85, "resistivity_times_mean_free_path_along_best_axis_1e-16_ohm_m2": 13.5, "resistivity_times_mean_free_path_along_worst_axis_1e-16_ohm_m2": 21.1}, "ground_state": {"method": "r²SCAN", "program": "dft", "energy_above_hull_meV_per_atom": 7, "magnetic_order": "none"}, "notes_on_the_results": {"notes": ["The plasma frequency is 3.85 eV along b, 3.75 at 10° from the normal to the bc plane and 3.08 at 10° from c, with a root mean square of 3.57. On their own k-mesh, these sums have 0.92 states per eV and atom at the Fermi level.", "The resistivity times λ is 13.5 × 10⁻¹⁶ Ω m² along b, 14.7 at 7° from the normal to the bc plane and 21.1 at 7° from c, with a harmonic mean of 15.8.", "The remaining notes are on the crystal's structure and ground state.", "Learned potentials relaxed some other structures of this formula and put them higher, and DFT didn't calculate them, so one may still be lower."]}, "run_times": {"this_property": ["r²SCAN single point with band energies, 25 runs (8 atoms, 210 k-points): from 13 s (bands at 98 k-points) to 48 s (bands at 1,375 k-points) on 16 vCPUs (AMD EPYC), summing to 13 min.", "BoltzTraP2, band interpolation and Boltzmann transport, 4 runs (8 atoms, 6 bands): from 3 s (98 irreducible k-points) to 24 s (1,948 irreducible k-points) on 4 vCPUs (AMD EPYC), summing to 37 s.", "BoltzTraP2, band interpolation and Boltzmann transport, 2 runs (8 atoms, 6 bands): 69 s (5,452 irreducible k-points) and 14 min (15,129 irreducible k-points) on 32 vCPUs (Intel Xeon).", "Together these used 11 vCPU-hours."]}}